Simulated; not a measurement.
{"reaction": "ScBr3 + Si2Cl6 → Sc(SiCl3)Br2 + SiBrCl3", "what": "Silylation in the gas: Br on Sc changes places with SiCl3 on the Si of Si2Cl6.", "about": "One reaction of two uncharged molecules in the gas. The first is a precursor for atomic layer or chemical vapour deposition, a fragment of one or the product of its earlier exchanges, and the other a co-reactant, etchant, by-product or radical that it may meet. Such reactions run where doses overlap, and are only analogues of those on a surface. The reaction was listed by rule, so the same pair may react faster in another way, and its molecules may never have been made. Each is taken as a monomer, though some, such as BH3 and many of Al's, dimerise. Formulas show which atoms are joined, and no multiple bonds.", "method": {"program": "PySCF 2.15.1, in Gaussian basis sets with density fitting. Elements beyond Kr have scalar-relativistic core potentials, and lighter ones no relativity.", "search": "The learned potential OrbMol-v2 searched each molecule's shapes, conformers and spins. It sought the path from random guesses with the bonds half made, and by drawing the free molecules together, and followed each saddle down on both sides. Isomers of one complex are taken to interconvert freely.", "structures": "The lowest few forms of each molecule and the lowest path's saddles were relaxed in ωB97X-D3(BJ), in def2-TZVP with def2-SVP on C and H. So were that path's intermediates, and the reactants' complex and the deepest one where the potential binds them by over 34 kJ/mol, in one whole spin. That functional also gave the harmonic vibrations (by finite differences), the dipoles, the Mayer bond orders and the Hirshfeld charges, whose free atoms are spherical, spin-restricted Hartree–Fock ones.", "energies": "Single points on those structures in def2-TZVPD, with no counterpoise correction. ωB97M-V is the main method, and each molecule has the spin that is lowest in it. Open shells are unrestricted, and so is a singlet saddle, pair's complex or molecule with a partly filled d shell, where ωB97X-D3(BJ) finds that lower. Those states were tested for stability only in that functional, from which the others start. The d⁰ molecules of Cr, Ru and Os were tested too, unless a doubt says otherwise, but are taken as open shells only where all four functionals prefer that by 8 kJ/mol or more, since exact exchange favours it. Other singlet molecules are restricted and untested. r²SCAN has no exact exchange, and usually puts barriers too low. Spin–orbit coupling is left out, but for the levels of free O, OH and halogen atoms, which are from separate first-order PBE0 runs in our DFT code.", "CCSD(T)": "On restricted Hartree–Fock orbitals with a frozen core, in def2-TZVPP, plus MP2's change on going to def2-QZVPP. It isn't extrapolated to a complete basis. Transition metals' outer s and p shells, and the d shells of Ga to Br and In to I, are correlated in these valence bases with no counterpoise correction, which overbinds their saddles and complexes (by up to 26 kJ/mol, or 39%, in a few tests in MP2).", "thermal_terms": "Ideal gases at 1 bar, of rigid rotors with unscaled harmonic vibrations, each in one conformer. The entropy of modes under about 100 cm⁻¹ is damped by Grimme's formula. All the methods share these terms.", "rates": "Transition-state theory from the free reactants over each saddle, with Eckart's tunnelling. That is in series with their meeting, as hard spheres 5 Å across, and with the products' parting, by detailed balance with such a meeting (or for a single product, with its falling apart at kT/h). They're forward rates, in the limit of high pressure, with any complex in a steady state. An error of 10 kJ/mol changes one eightfold at 300 °C. The shared entropies' error can be tenfold too, and isn't in the spread."}, "known_errors": ["Against measurements on small molecules, ωB97M-V missed three of our five marks. Its reaction enthalpies are off by 7 kJ/mol on average (8%) in 27 cases with no transition metal, which passed, and by 20 (24%) in 14 with one, which missed. Its 16 rates of abstraction are off threefold on average, which passed. Its 12 other rates are off twentyfold, and their changes between like cases by 106%, which missed. The worst are its only two of transition metals: Ti(NMe2)4 with NH3 is ten million times too slow, for no known reason, and Fe(CO)4 with H2, which changes spin, 20,000 times too fast. Its 20 activation energies are off by 7 kJ/mol (42%), which missed. In that order CCSD(T), which lacks that Ti case, is off by 6%, 16%, elevenfold, eightfold and 21%. Four more cases have no calculated rate. Nearly all the rates are of silanes and germanes, and none is of Mo, W, Ru, Rh or Ir, nor of an exchange between centres, a silylation, an addition to an oxo or a transfer of O.", "In 47 random cases with a rate, most of them small, a separate search from other random starts gave one over ten times higher in 1 (2%), by 300,000 times, and over ten times lower in 2.", "DFT refines only the potential's lowest saddle for a stage, unless that fails. "], "molecules": {"ScBr3": {"spin": "singlet", "reacting_bonds": ["Sc–Br 2.41 Å, order 1.12"], "charges_e": ["Sc +0.59"], "dipole_D": 0.01, "symmetry_number": 6}, "Si2Cl6": {"spin": "singlet", "reacting_bonds": ["Si–Si 2.31 Å, order 0.90"], "charges_e": ["Si +0.24"], "dipole_D": 0.0, "symmetry_number": 6}, "Sc(SiCl3)Br2": {"spin": "singlet", "reacting_bonds": ["Sc–Si 2.61 Å, order 0.71"], "charges_e": ["Sc +0.43"], "dipole_D": 1.27, "symmetry_number": 1}, "SiBrCl3": {"spin": "singlet", "reacting_bonds": ["Si–Br 2.18 Å, order 1.25"], "charges_e": ["Si +0.32"], "dipole_D": 0.09, "symmetry_number": 3}}, "reaction_enthalpy_at_298_K_kJ_mol": {"ωB97M-V": 58.5, "PW6B95-D3(BJ)": 60.4, "PBE0-D3(BJ)": 66.9, "r²SCAN-D4": 67.4, "CCSD(T)": 63.4, "range": "8.9 kJ/mol, 14% of their mean size", "signs": "agree"}, "of_which_zero_point_kJ_mol": -1.2, "reaction_entropy_at_298_K_J_mol_K": 18.8, "ωB97M-V_reaction_free_energy_at_1_bar_kJ_mol": {"100 °C": 51.2, "200 °C": 48.8, "300 °C": 46.3, "400 °C": 43.8}, "paths": [{"whole_spin": "singlet", "tries": 192, "path": "The lowest found. A lower one may exist.", "stages": [{"saddle_between": "the reactants' complex and the products' complex, by descents in DFT", "imaginary_mode_cm-1": "94i", "enthalpy_over_the_free_reactants_at_298_K_kJ_mol": {"ωB97M-V": 68.1, "PW6B95-D3(BJ)": 48.2, "PBE0-D3(BJ)": 61.4, "r²SCAN-D4": 75.5, "range": "27.3 kJ/mol, 43% of their mean size", "signs": "agree"}, "of_which_zero_point_kJ_mol": 2.2, "entropy_at_298_K_J_mol_K": -196.9, "parting": ["Sc–Br 2.92 Å, order 0.31", "Si–Si 2.87 Å, order 0.35"], "forming": ["Sc–Si 2.73 Å, order 0.44", "Si–Br 2.23 Å, order 1.06"], "other_bonds_between_the_two": ["Sc–Cl 2.50 Å, order 0.54", "Sc–Si 3.13 Å, order 0.13", "Sc–Cl 2.59 Å, order 0.41"], "charge_on_the_first_reactants_atoms_e": -0.15, "structure_Å": "Sc 0.00 0.00 0.00; Br -1.72 0.81 1.51; Br 0.39 -2.38 0.26; Br 0.48 2.82 -0.60; Cl -0.89 -0.18 -2.33; Si 1.27 0.22 -2.41; Cl 1.29 1.63 -3.90; Cl 2.11 -1.46 -3.19; Si 2.48 1.87 -0.39; Cl 3.90 1.44 -1.78; Cl 3.43 3.37 0.63; Cl 2.31 0.43 1.10"}], "lowest_complexes_found": [{"what": "the reactants' complex", "enthalpy_over_the_free_reactants_at_298_K_kJ_mol": {"ωB97M-V": -57.8, "PW6B95-D3(BJ)": -62.9, "PBE0-D3(BJ)": -58.2, "r²SCAN-D4": -52.2, "range": "10.7 kJ/mol, 19% of their mean size", "signs": "agree"}, "entropy_at_298_K_J_mol_K": -165.7, "parting": ["Sc–Br 2.44 Å, order 0.98", "Si–Si 2.34 Å, order 0.89"], "forming": ["Sc–Si 3.75 Å, order 0.00", "Si–Br 3.75 Å, order 0.03"], "other_bonds_between_the_two": ["Sc–Cl 2.59 Å, order 0.40"], "charge_on_the_first_reactants_atoms_e": -0.29}]}], "rates": {"°C": [100, 200, 300, 400], "log10_rate_constant_cm3_per_molecule_and_s": {"ωB97M-V": [-26.3, -24.1, -22.6, -21.5], "PW6B95-D3(BJ)": [-23.5, -21.9, -20.8, -20.0], "PBE0-D3(BJ)": [-25.3, -23.3, -22.0, -21.0], "r²SCAN-D4": [-27.3, -24.9, -23.3, -22.1], "range": [3.8, 3.0, 2.5, 2.1]}, "ωB97M-V_log10_chance_per_collision": [-16.5, -14.4, -13.0, -11.9], "ωB97M-V_limited_at_300_°C_by": "a saddle", "ωB97M-V_tunnelling_factor_at_the_highest_saddle": [1.0, 1.0, 1.0, 1.0]}, "notes_on_the_results": {"doubts": ["In the product an atom bridges the metal and a Si (Si–Cl 2.33 Å, order 0.65), which its formula doesn't show."]}, "run_times": ["search over shapes, conformers and spins, with the learned potential OrbMol-v2, 4 runs (4 to 8 atoms): 14 to 23 s each on 4 vCPUs (AMD EPYC, Intel Xeon).", "ωB97X-D3(BJ) relaxations and vibrations, and single points in four functionals, in PySCF, 4 runs (4 to 8 atoms): 132 to 582 s each on 8 vCPUs (AMD EPYC).", "search for a reaction's path, with the learned potential OrbMol-v2, 2 runs (12 atoms): 251 to 291 s each on 16 vCPUs (AMD EPYC, Intel Xeon).", "ωB97X-D3(BJ) saddle search and vibrations, and single points in four functionals, in PySCF (12 atoms): 9,562 s on 32 vCPUs (Intel Xeon).", "ωB97X-D3(BJ) relaxation of a complex, its vibrations, and single points in four functionals, in PySCF (12 atoms): 4,418 s on 32 vCPUs (AMD EPYC).", "CCSD(T) in a triple-zeta basis, and MP2 in that and a quadruple-zeta one, in PySCF, 2 runs (4 to 5 atoms): 267 to 346 s each on 8 vCPUs (AMD EPYC).", "CCSD(T) in a triple-zeta basis, and MP2 in that and a quadruple-zeta one, in PySCF, 2 runs (7 to 8 atoms): 1,452 to 2,423 s each on 16 vCPUs (AMD EPYC)."]}